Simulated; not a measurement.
{"formula": "Ba2Mg(OH)6", "space_group": "P2_1/c", "property": "Bader charges", "method": {"name": "r²SCAN, with Bader's analysis of the density", "program": "our DFT code", "known_error": "In our tests on over 100 crystals, our DFT code's and VASP's mean charges of an element differed by 0.01 e in the median, and by about 0.3 e at most, in perchlorates, where our DFT code's match a calculation with all the electrons."}, "notes": ["A Bader charge is not an oxidation state: in a salt it's usually smaller, and in an alloy it also counts how the atoms share the space.", "Our own script averages the atoms' charges, and gives any maximum of the density on a bond between two like atoms of a non-metal or metalloid to those atoms.", "The remaining notes are on the crystal's structure and ground state.", "The gap in r²SCAN is typically 20 to 30% too narrow, by our tests."], "values": {"mean_charges_e": {"Ba": 1.62, "Mg": 1.77, "O": -1.38, "H": 0.54}, "mean_basin_volumes_Å3": {"Ba": 23.0, "Mg": 4.7, "O": 15.4, "H": 2.2}}, "structure": {"cell": {"a": 6.299, "b": 6.078, "c": 10.128, "beta": 126.24}, "sites": [["Ba", "4e", 0.2685, 0.0421, 0.7579], ["Mg", "2a", 0, 0, 0], ["O", "4e", 0.1766, -0.002, 0.2553], ["O", "4e", 0.2383, 0.739, 0.0376], ["O", "4e", 0.3086, 0.217, 0.0435], ["H", "4e", 0.2624, 0.167, 0.4654], ["H", "4e", 0.2598, 0.6764, 0.9587], ["H", "4e", 0.3554, 0.556, 0.8201]], "relaxed_in": "r²SCAN", "starting_structure": "a guess, made by putting other elements into another crystal's structure, and relaxing or resizing it with learned potentials"}, "ground_state": {"method": "r²SCAN", "program": "our DFT code", "energy_above_hull_meV_per_atom": 0, "magnetic_order": "none"}, "run_times": {"this_property": ["Our DFT code, r²SCAN single point with Bader charges (30 atoms, 120 k-points): 22 s on 16 vCPUs (Intel Xeon)."]}}